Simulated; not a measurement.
{"material": "I4/mcm Hf₂Ge(101) on P4/nmm CaHCl(001)", "family": "metals on semiconductors and insulators", "design": {"substrate": "CaHCl", "film": "Hf2Ge", "fit": 1}, "method": "One abrupt interface between two stoichiometric slabs in vacuum, at 0 K, with the film strained to the substrate. Indices are on the axes of each space group's standard setting. Each crystal was relaxed beforehand in r²SCAN+rVV10 in VASP. The learned potential PET-MAD ranked its faces and endings, and with D3 chose the arrangement, and but for magnetic metals and some other magnets set the film's thinning and inner displacements and each slab's far face, which DFT holds as they are. r²SCAN+rVV10 in our DFT code (PAW, 480 eV, dipole correction) relaxed up to 6 Å on each side of the interface, and the same atoms of each slab alone, for up to three pairs of endings. The values are those of the pair with the highest work of separation less the cost of its two cuts, which is the potential's less what the bare slabs gain in DFT. Band edges are those of the unstrained bulk crystals in HSE06, plus any spin–orbit shift from r²SCAN in VASP, lined up by the atoms' potentials in each slab's middle, and followed to the interface along any field there.", "check_against_measurements": {"summary": "The barriers were compared with published measurements on 249 pairs, whatever face was measured and with a pair's two barriers related by its measured gap, and were 0.45 eV off for electrons and 0.53 for holes (root mean square), with the largest misses on wide gaps. Their differences between two substrates under one metal beat predicting none, though for electrons only narrowly without the gaps of over 5 eV, but those between two metals on one substrate didn't: they were 0.44 eV off against 0.38, though 70% of those measured at 0.2 eV or more had the right sign. The works were compared with those of 62 pairs, mostly from liquid drops on ceramics or glass and then raised by 28% (the median by which the solid metals' calculated surface energies exceed their liquids' measured surface tensions), and were 0.76 J/m² too high on average, most of all on nitrides, SiC and diamond, and their differences were worse than predicting none (1.04 against 0.54 J/m²). The dipole is unchecked. Where two metals' barriers were calculated to differ by 0.65 eV or more, the measured difference was typically a third of that, so a ranking of metals is the calculation's, and may not hold in real contacts. The 25 electron barriers that were calculated at 0.6 eV or less, with 1.5 eV or more for holes, were 0.5 eV too low on average. About a fifth of the library was added after this comparison: most of its magnets, ordered alloys and semimetals, every crystal of over 24 atoms, and those with Pr, Nd or a noble gas. Eleven electron barriers with those metals, seven of them Cr's, were then 0.77 eV off, or 0.43 without Cr on BN, which was 2.2 eV too low. Three more were stopped unfinished.", "properties": {"electron barrier": {"bar": "missed, with an error in a change of substrate of 0.63 eV, against a bar of 0.40 and 1.31 for predicting no change", "least_change_taken_as_resolved": "0.65 eV"}, "hole barrier": {"bar": "missed, with an error in a change of substrate of 0.80 eV, against a bar of 0.40 and 1.71 for predicting no change", "least_change_taken_as_resolved": "0.8 eV"}}, "failed": {"a barrier's change between two metals on one substrate": "an error of 0.44 eV, against a bar of 0.40 and 0.38 for predicting no change", "work of separation": "an error in a change of 1.04 J/m², against a bar of 0.45 and 0.54 for predicting no change"}}, "known_limit": "Against measurements of liquid metals on crystals with a gap, this method's works of separation did worse than predicting no change. They are those of ideal, clean faces, and can be many times the measured ones, above all on diamond, SiC and nitrides.", "warnings": ["Nothing tests how far the two crystals would react in time, or whether this interface could be grown. Other faces, endings or oxygen contents can give very different values."], "substrate": {"formula": "CaHCl", "space_group": "P4/nmm", "lattice_lengths_A": [3.808, 3.808, 6.808], "face": "(001)", "cells_in_the_ending": 1, "outer_planes_before_relaxing": "Cl, Ca at 1.1 Å, H₂ at 2.4 Å", "on_the_relaxed_bare_face": "each element's outermost atom lies at a depth of 0.0 Å for Cl, 1.1 Å for Ca and 2.5 Å for H", "hse06_gap_eV": 4.92, "r2scan_rvv10_gap_without_spin_orbit_coupling_eV": 4.17, "spin_orbit_coupling_included": false, "bare_ionisation_energy_eV": 7.12, "bare_electron_affinity_eV": 2.2}, "film": {"formula": "Hf2Ge", "space_group": "I4/mcm", "lattice_lengths_A": [6.576, 6.576, 5.258], "face": "(101)", "cells_in_the_ending": 1, "outer_planes_before_relaxing": "Hf, Ge at 0.4 Å, Hf at 0.8 Å, Hf at 2.1 Å", "on_the_relaxed_bare_face": "each element's outermost atom lies at a depth of 0.0 Å for Hf and 0.0 Å for Ge", "note": "The lattice lengths are the unstrained crystal's, and the bare levels the strained film's.", "bare_work_function_eV": 3.64}, "fit": "4 cells of Hf₂Ge(101) on 8 of CaHCl(001), with [1-1-1] along [110], in 116.0 Å² and 216 atoms; the film is strained by +4.0% and +0.8% in the plane and −1.0% along its normal", "values": {"electron_barrier_eV": 0.82, "hole_barrier_eV": 4.11, "work_of_separation_J_per_m2": 0.43, "shortest_distance_across_A": 2.63, "interface_dipole_eV": 0.63}, "standard_errors": {}, "definitions": {"electron_barrier_eV": "The substrate's conduction edge less the Fermi level.", "hole_barrier_eV": "The Fermi level less the substrate's valence edge.", "work_of_separation_J_per_m2": "The energy to part the interface into two relaxed slabs, with the film still strained.", "shortest_distance_across_A": "The shortest distance between an atom of the substrate and one of the film.", "interface_dipole_eV": "How far joining raises the film's levels against the substrate's, from where a common vacuum level puts them."}, "search": ["the learned potential PET-MAD, with D3's dispersion, relaxed 32 placings, and has a work of separation of 0.35 J/m² for this one", "CaHCl ends, before relaxing and in one cell of its face, in Cl, Ca at 1.1 Å, H₂ at 2.4 Å", "Hf₂Ge ends, before relaxing and in one cell of its face, in Hf, Ge at 0.4 Å, Hf at 0.8 Å, Hf at 2.1 Å"], "other_endings": [], "bonding": "shortest distance across 2.63 Å (Hf–Cl, the film's atom first); contacts within 1.17 times their covalent radii and 0.7 Å of both atoms' shortest: Hf–Cl 3.4 per nm² at 2.63–2.79 Å", "structure": {"cell_A": [[3.808, 3.808, 0.0], [-15.231, 15.231, 0.0], [0.0, 0.0, 44.8]], "symbols": "Cl Ca H H Ca Cl Cl Ca H H Ca Cl Cl Ca H H Ca Cl Cl Ca H H Ca Cl Cl Ca H H Ca Cl Cl Ca H H Ca Cl Cl Ca H H Ca Cl Cl Ca H H Ca Cl Cl Ca H H Ca Cl Cl Ca H H Ca Cl Cl Ca H H Ca Cl Cl Ca H H Ca Cl Cl Ca H H Ca Cl Cl Ca H H Ca Cl Cl Ca H H Ca Cl Cl Ca H H Ca Cl Cl Ca H H Ca Cl Cl Ca H H Ca Cl Cl Ca H H Ca Cl Cl Ca H H Ca Cl Cl Ca H H Ca Cl Cl Ca H H Ca Cl Cl Ca H H Ca Cl Cl Ca H H Ca Cl Hf Ge Hf Hf Ge Hf Hf Ge Hf Hf Ge Hf Hf Ge Hf Hf Ge Hf Hf Ge Hf Hf Ge Hf Hf Ge Hf Hf Ge Hf Hf Ge Hf Hf Ge Hf Hf Ge Hf Hf Ge Hf Hf Ge Hf Hf Ge Hf Hf Ge Hf Hf Ge Hf Hf Ge Hf Hf Ge Hf Hf Ge Hf Hf Ge Hf Hf Ge Hf Hf Ge Hf", "substrate_atoms": 144, "positions_from_the_learned_potential_A": [[-9.52, 11.43, 6.52], [-11.42, 13.33, 7.67], [-11.42, 11.42, 8.98], [-9.52, 13.33, 8.98], [-9.52, 11.43, 10.29], [-11.42, 13.33, 11.35], [-9.52, 11.42, 13.4], [-11.42, 13.33, 14.46], [-11.42, 11.42, 15.78], [-9.52, 13.33, 15.78], [-9.52, 11.42, 17.1], [-11.42, 13.33, 18.16], [-9.52, 11.42, 20.2], [-11.4, 13.33, 21.25], [-11.37, 11.47, 22.62], [-9.46, 13.34, 22.62], [-9.37, 11.47, 24.02], [-11.24, 13.34, 25.08], [-9.52, 15.24, 6.52], [-11.42, 17.14, 7.67], [-11.42, 15.23, 8.98], [-13.33, 13.33, 8.98], [-9.52, 15.23, 10.29], [-11.42, 17.13, 11.35], [-9.52, 15.23, 13.4], [-11.42, 17.13, 14.46], [-11.42, 15.23, 15.78], [-9.52, 17.13, 15.78], [-9.52, 15.23, 17.1], [-11.42, 17.13, 18.16], [-9.52, 15.23, 20.2], [-11.43, 17.11, 21.27], [-11.41, 15.2, 22.64], [-13.31, 13.33, 22.67], [-9.46, 15.23, 23.86], [-11.57, 17.04, 25.08], [-5.71, 7.62, 6.52], [-7.61, 9.52, 7.67], [-7.62, 7.62, 8.98], [-5.71, 9.52, 8.98], [-5.71, 7.62, 10.29], [-7.62, 9.52, 11.35], [-5.71, 7.62, 13.4], [-7.62, 9.52, 14.46], [-3.81, 11.42, 15.78], [-5.71, 9.52, 15.78], [-5.71, 7.62, 17.1], [-7.62, 9.52, 18.16], [-5.71, 7.62, 20.2], [-7.6, 9.57, 21.15], [-7.56, 7.75, 22.48], [-5.72, 9.55, 22.47], [-5.68, 7.68, 23.78], [-7.17, 9.7, 25.13], [-5.71, 11.43, 6.52], [-7.61, 13.33, 7.67], [-7.62, 11.42, 8.98], [-9.52, 9.52, 8.98], [-5.71, 11.43, 10.29], [-7.62, 13.33, 11.35], [-5.71, 11.42, 13.4], [-7.62, 13.33, 14.46], [-7.62, 11.42, 15.78], [-5.71, 13.33, 15.78], [-5.71, 11.42, 17.1], [-7.62, 13.33, 18.16], [-5.71, 11.42, 20.2], [-7.59, 13.37, 21.23], [-7.59, 11.48, 22.58], [-9.43, 9.62, 22.6], [-5.63, 11.48, 23.67], [-7.42, 13.46, 25.05], [-1.9, 3.81, 6.52], [-3.81, 5.71, 7.67], [-3.81, 3.81, 8.98], [-1.91, 5.71, 8.98], [-1.91, 3.81, 10.29], [-3.81, 5.71, 11.35], [-1.9, 3.81, 13.4], [-3.81, 5.71, 14.46], [-3.81, 3.81, 15.78], [-1.9, 5.71, 15.78], [-1.9, 3.81, 17.1], [-3.81, 5.71, 18.16], [-1.9, 3.81, 20.2], [-3.83, 5.7, 21.12], [-0.04, 7.58, 22.48], [-2.04, 5.65, 22.52], [-2.03, 3.73, 23.79], [-4.07, 5.22, 25.27], [-1.9, 7.62, 6.52], [-3.81, 9.52, 7.67], [-3.81, 7.62, 8.98], [-5.71, 5.71, 8.98], [-1.91, 7.62, 10.29], [-3.81, 9.52, 11.35], [-1.9, 7.62, 13.4], [-3.81, 9.52, 14.46], [-3.81, 7.62, 15.78], [-5.71, 5.71, 15.78], [-1.9, 7.62, 17.1], [-3.81, 9.52, 18.16], [-1.9, 7.62, 20.2], [-3.79, 9.55, 21.21], [-3.83, 7.56, 22.53], [-5.64, 5.73, 22.5], [-1.94, 7.59, 23.65], [-3.76, 9.65, 24.63], [-13.33, 15.24, 6.52], [0.0, 1.91, 7.67], [-0.0, 0.0, 8.98], [1.9, 1.91, 8.98], [-13.33, 15.23, 10.29], [0.0, 1.9, 11.35], [-13.33, 15.23, 13.4], [0.0, 1.9, 14.46], [0.0, 0.0, 15.78], [1.9, 1.9, 15.78], [-13.33, 15.23, 17.1], [0.0, 1.9, 18.16], [-13.33, 15.23, 20.2], [-0.01, 1.85, 21.2], [-11.44, 18.99, 22.64], [-13.38, 17.08, 22.61], [-13.37, 15.19, 24.02], [-0.1, 1.81, 25.09], [1.91, 3.81, 6.52], [0.0, 5.71, 7.67], [-0.0, 3.81, 8.98], [-1.91, 1.91, 8.98], [1.9, 3.81, 10.29], [-0.0, 5.71, 11.35], [1.9, 3.81, 13.4], [-0.0, 5.71, 14.46], [0.0, 3.81, 15.78], [1.9, 5.71, 15.78], [1.9, 3.81, 17.1], [-0.0, 5.71, 18.16], [1.9, 3.81, 20.2], [-0.03, 5.65, 21.22], [-0.05, 3.68, 22.54], [1.88, 5.64, 22.56], [1.83, 3.74, 23.82], [-0.2, 5.57, 24.73], [2.73, 3.72, 38.28], [0.67, 5.59, 38.2], [-0.76, 3.17, 37.55], [1.26, 1.33, 36.46], [-11.43, 17.87, 36.01], [1.82, 4.73, 35.64], [-0.69, 3.22, 34.36], [2.08, 2.45, 33.99], [-14.46, 15.2, 33.57], [1.77, 4.75, 32.39], [0.45, 2.29, 31.95], [-12.03, 16.74, 31.57], [-14.53, 15.23, 30.29], [-1.28, 2.11, 29.94], [1.25, 3.43, 29.46], [-12.01, 16.8, 28.33], [0.96, 5.83, 27.79], [-0.09, 1.18, 27.66], [-11.55, 12.29, 38.28], [-13.61, 14.16, 38.2], [-11.23, 15.55, 37.55], [-9.21, 13.7, 36.46], [-10.48, 11.2, 36.01], [-12.46, 13.3, 35.64], [-11.16, 15.6, 34.36], [-8.39, 14.82, 33.99], [-9.7, 12.34, 33.57], [-12.54, 13.31, 32.36], [-10.06, 14.64, 31.93], [-7.31, 13.84, 31.55], [-9.8, 12.32, 30.28], [-11.78, 14.46, 29.9], [-9.27, 15.77, 29.42], [-7.36, 13.81, 28.31], [-13.41, 14.39, 27.71], [-10.7, 13.34, 27.64], [-6.79, 9.44, 38.28], [-8.85, 11.31, 38.2], [-6.47, 12.69, 37.55], [-4.45, 10.85, 36.46], [-5.72, 8.35, 36.01], [-7.7, 10.45, 35.64], [-6.4, 12.74, 34.36], [-7.44, 8.16, 33.99], [-4.94, 9.48, 33.57], [-7.8, 10.44, 32.37], [-5.32, 11.77, 31.93], [-6.34, 7.2, 31.59], [-5.0, 9.47, 30.28], [-7.03, 11.53, 29.89], [-8.34, 9.05, 29.46], [-6.28, 7.21, 28.43], [-8.8, 11.36, 27.7], [-6.07, 10.27, 27.61], [-2.03, 6.58, 38.28], [-4.09, 8.45, 38.2], [-5.52, 6.03, 37.55], [-3.5, 4.18, 36.46], [-0.96, 5.49, 36.01], [-2.94, 7.59, 35.64], [-5.45, 6.08, 34.36], [-2.68, 5.3, 33.99], [-0.18, 6.63, 33.57], [-3.0, 7.6, 32.4], [-4.33, 5.13, 31.97], [-1.54, 4.38, 31.61], [-0.23, 6.66, 30.31], [-2.23, 8.72, 29.95], [-3.51, 6.25, 29.53], [-1.48, 4.45, 28.45], [-3.86, 8.49, 27.71], [-0.92, 7.92, 27.67]], "relaxed_positions_A": [[-9.52, 11.43, 6.52], [-11.42, 13.33, 7.67], [-11.42, 11.42, 8.98], [-9.52, 13.33, 8.98], [-9.52, 11.43, 10.29], [-11.42, 13.33, 11.35], [-9.52, 11.42, 13.4], [-11.42, 13.33, 14.46], [-11.42, 11.42, 15.78], [-9.52, 13.33, 15.78], [-9.52, 11.42, 17.1], [-11.42, 13.33, 18.16], [-9.52, 11.42, 20.2], [-11.39, 13.33, 21.3], [-11.36, 11.47, 22.63], [-9.45, 13.35, 22.63], [-9.37, 11.46, 24.02], [-11.25, 13.34, 25.02], [-9.52, 15.24, 6.52], [-11.42, 17.14, 7.67], [-11.42, 15.23, 8.98], [-13.33, 13.33, 8.98], [-9.52, 15.23, 10.29], [-11.42, 17.13, 11.35], [-9.52, 15.23, 13.4], [-11.42, 17.13, 14.46], [-11.42, 15.23, 15.78], [-9.52, 17.13, 15.78], [-9.52, 15.23, 17.1], [-11.42, 17.13, 18.16], [-9.52, 15.23, 20.2], [-11.43, 17.1, 21.33], [-11.4, 15.2, 22.64], [-13.29, 13.32, 22.67], [-9.44, 15.24, 23.96], [-11.53, 17.05, 25.01], [-5.71, 7.62, 6.52], [-7.61, 9.52, 7.67], [-7.62, 7.62, 8.98], [-5.71, 9.52, 8.98], [-5.71, 7.62, 10.29], [-7.62, 9.52, 11.35], [-5.71, 7.62, 13.4], [-7.62, 9.52, 14.46], [-3.81, 11.42, 15.78], [-5.71, 9.52, 15.78], [-5.71, 7.62, 17.1], [-7.62, 9.52, 18.16], [-5.71, 7.62, 20.2], [-7.59, 9.57, 21.2], [-7.56, 7.73, 22.5], [-5.71, 9.56, 22.49], [-5.68, 7.66, 23.85], [-7.29, 9.67, 25.03], [-5.71, 11.43, 6.52], [-7.61, 13.33, 7.67], [-7.62, 11.42, 8.98], [-9.52, 9.52, 8.98], [-5.71, 11.43, 10.29], [-7.62, 13.33, 11.35], [-5.71, 11.42, 13.4], [-7.62, 13.33, 14.46], [-7.62, 11.42, 15.78], [-5.71, 13.33, 15.78], [-5.71, 11.42, 17.1], [-7.62, 13.33, 18.16], [-5.71, 11.42, 20.2], [-7.59, 13.38, 21.29], [-7.57, 11.48, 22.57], [-9.42, 9.61, 22.58], [-5.62, 11.5, 23.74], [-7.41, 13.41, 25.0], [-1.9, 3.81, 6.52], [-3.81, 5.71, 7.67], [-3.81, 3.81, 8.98], [-1.91, 5.71, 8.98], [-1.91, 3.81, 10.29], [-3.81, 5.71, 11.35], [-1.9, 3.81, 13.4], [-3.81, 5.71, 14.46], [-3.81, 3.81, 15.78], [-1.9, 5.71, 15.78], [-1.9, 3.81, 17.1], [-3.81, 5.71, 18.16], [-1.9, 3.81, 20.2], [-3.83, 5.69, 21.17], [-0.05, 7.58, 22.52], [-2.03, 5.65, 22.54], [-2.03, 3.74, 23.85], [-4.02, 5.39, 25.18], [-1.9, 7.62, 6.52], [-3.81, 9.52, 7.67], [-3.81, 7.62, 8.98], [-5.71, 5.71, 8.98], [-1.91, 7.62, 10.29], [-3.81, 9.52, 11.35], [-1.9, 7.62, 13.4], [-3.81, 9.52, 14.46], [-3.81, 7.62, 15.78], [-5.71, 5.71, 15.78], [-1.9, 7.62, 17.1], [-3.81, 9.52, 18.16], [-1.9, 7.62, 20.2], [-3.8, 9.55, 21.27], [-3.83, 7.56, 22.55], [-5.66, 5.71, 22.52], [-1.96, 7.59, 23.74], [-3.78, 9.65, 24.66], [-13.33, 15.24, 6.52], [0.0, 1.91, 7.67], [-0.0, 0.0, 8.98], [1.9, 1.91, 8.98], [-13.33, 15.23, 10.29], [0.0, 1.9, 11.35], [-13.33, 15.23, 13.4], [0.0, 1.9, 14.46], [0.0, 0.0, 15.78], [1.9, 1.9, 15.78], [-13.33, 15.23, 17.1], [0.0, 1.9, 18.16], [-13.33, 15.23, 20.2], [-0.01, 1.85, 21.25], [-11.45, 19.0, 22.64], [-13.38, 17.08, 22.62], [-13.34, 15.18, 24.02], [-0.08, 1.81, 25.04], [1.91, 3.81, 6.52], [0.0, 5.71, 7.67], [-0.0, 3.81, 8.98], [-1.91, 1.91, 8.98], [1.9, 3.81, 10.29], [0.0, 5.71, 11.35], [1.9, 3.81, 13.4], [0.0, 5.71, 14.46], [0.0, 3.81, 15.78], [1.9, 5.71, 15.78], [1.9, 3.81, 17.1], [0.0, 5.71, 18.16], [1.9, 3.81, 20.2], [-0.03, 5.65, 21.28], [-0.05, 3.7, 22.58], [1.88, 5.64, 22.6], [1.83, 3.73, 23.91], [-0.23, 5.62, 24.79], [2.72, 3.74, 38.27], [0.67, 5.61, 38.19], [-0.76, 3.18, 37.55], [1.26, 1.34, 36.45], [-11.43, 17.88, 36.0], [1.81, 4.75, 35.64], [-0.69, 3.24, 34.35], [2.08, 2.46, 33.98], [-14.46, 15.21, 33.56], [1.77, 4.77, 32.36], [0.43, 2.3, 31.93], [-12.03, 16.75, 31.55], [-14.55, 15.25, 30.27], [-1.29, 2.13, 29.92], [1.24, 3.46, 29.45], [-12.05, 16.79, 28.32], [0.92, 5.83, 27.8], [-0.06, 1.28, 27.62], [-11.55, 12.3, 38.27], [-13.61, 14.17, 38.19], [-11.23, 15.56, 37.55], [-9.21, 13.72, 36.45], [-10.48, 11.22, 36.0], [-12.46, 13.31, 35.64], [-11.16, 15.61, 34.35], [-8.39, 14.83, 33.98], [-9.7, 12.35, 33.56], [-12.54, 13.31, 32.33], [-10.08, 14.66, 31.9], [-7.32, 13.85, 31.53], [-9.83, 12.34, 30.26], [-11.81, 14.48, 29.87], [-9.29, 15.78, 29.41], [-7.4, 13.82, 28.28], [-13.49, 14.38, 27.73], [-10.74, 13.38, 27.6], [-6.79, 9.45, 38.27], [-8.85, 11.32, 38.19], [-6.47, 12.7, 37.55], [-4.45, 10.86, 36.45], [-5.72, 8.36, 36.0], [-7.71, 10.46, 35.64], [-6.41, 12.75, 34.35], [-7.44, 8.17, 33.98], [-4.94, 9.5, 33.56], [-7.8, 10.44, 32.33], [-5.33, 11.78, 31.9], [-6.36, 7.21, 31.57], [-5.02, 9.49, 30.26], [-7.05, 11.55, 29.84], [-8.33, 9.07, 29.46], [-6.3, 7.2, 28.39], [-8.86, 11.36, 27.69], [-6.22, 10.22, 27.53], [-2.04, 6.59, 38.27], [-4.09, 8.46, 38.19], [-5.52, 6.04, 37.55], [-3.5, 4.2, 36.45], [-0.96, 5.5, 36.0], [-2.95, 7.6, 35.64], [-5.45, 6.09, 34.35], [-2.68, 5.31, 33.98], [-0.18, 6.64, 33.56], [-3.0, 7.61, 32.37], [-4.35, 5.15, 31.95], [-1.54, 4.4, 31.59], [-0.24, 6.69, 30.29], [-2.24, 8.73, 29.92], [-3.52, 6.26, 29.53], [-1.51, 4.45, 28.43], [-3.92, 8.48, 27.72], [-0.89, 8.03, 27.62]], "largest_force_eV_per_A": 0.066}, "run_times": ["structure search with the learned potential PET-MAD and D3 (216 atoms): 197 s on 16 vCPUs (AMD EPYC).", "r²SCAN+rVV10 potentials and edges of a bulk crystal in our DFT code (6 atoms): 4 s on 16 vCPUs (AMD EPYC).", "HSE06 band edges of a bulk crystal in our DFT code (6 atoms): 6 s on 16 vCPUs (AMD EPYC).", "r²SCAN+rVV10 relaxation of a slab in our DFT code, 3 runs (72 to 216 atoms): 362 to 2,567 s each on 16 vCPUs (Intel Xeon).", "r²SCAN+rVV10 single point of a slab in our DFT code (216 atoms): 251 s on 60 vCPUs (AMD EPYC).", "r²SCAN+rVV10 single point of a slab in our DFT code, 2 runs (72 to 144 atoms): 273 to 292 s each on 16 vCPUs (Intel Xeon)."]}